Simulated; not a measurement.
{"formula": "Mg3Cu2Al", "space_group": "Fd-3m", "property": "Bader charges", "method": {"name": "r²SCAN, with Bader's analysis of the density", "program": "our DFT code", "known_error": "In our tests on over 100 crystals, our DFT code's and VASP's mean charges of an element differed by 0.01 e in the median, and by about 0.3 e at most, in perchlorates, where our DFT code's match a calculation with all the electrons."}, "notes": ["A Bader charge is not an oxidation state: in a salt it's usually smaller, and in an alloy it also counts how the atoms share the space.", "Our own script averages the atoms' charges, and gives any maximum of the density on a bond between two like atoms of a non-metal or metalloid to those atoms.", "Electrons between the atoms, as in an electride, count as an atom's unless the density has a maximum there."], "values": {"mean_charges_e": {"Mg": 1.4, "Cu": -2.48, "Al": 0.74}, "mean_basin_volumes_Å3": {"Mg": 8.0, "Cu": 31.1, "Al": 13.0}}, "structure": {"origin_choice": 2, "cell": {"a": 11.668}, "sites": [["Mg", "48f", 0.4286, 0.125, 0.125], ["Cu", "32e", 0.2066, 0.2066, 0.2066], ["Al", "16c", 0, 0, 0]], "relaxed_in": "r²SCAN", "starting_structure": "a guess, made by putting other elements into another crystal's structure, and relaxing or resizing it with learned potentials"}, "ground_state": {"method": "r²SCAN", "program": "our DFT code", "energy_above_hull_meV_per_atom": 0, "magnetic_order": "none"}, "run_times": {"this_property": ["Our DFT code, r²SCAN single point with Bader charges (24 atoms, 6×6×6 k-mesh): 1.8 min on 4 vCPUs (Intel Xeon)."]}}